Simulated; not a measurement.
{"material": "amorphous Si₅₀Y₃₅Al₁₅ oxynitride with 9% N", "family": "silicate, aluminate and oxynitride glasses", "design": {"Al": 15, "Mg": 0, "Sr": 0, "La": 0, "Y": 35, "Sc": 0, "Ta": 0, "Ti": 0, "nitrogen": 9}, "nominal_atomic_percent": {"Si": 18.69, "Y": 13.09, "Al": 5.61, "O": 56.98, "N": 5.63}, "method": "One small cell of this glass, which a learned potential quenched from the melt. r²SCAN in the DFT code relaxed the atoms without spin, in a cell whose volume the potential had set, and HSE06 was run on the result. A gap lies between a cell's highest filled and lowest empty levels at Γ, so tail and defect states count. The formation energy is from the elements' crystals and O₂ and N₂ molecules, with no correction. The quench is many orders of magnitude faster than any real melt's, and the glass has no hydrogen or pores, so a deposited film may be denser or lighter. This composition may crystallise, unmix or lose nitrogen when it is really melted.", "check_against_measurements": "None of these values has been checked against measurements.", "atoms_in_the_cell": {"Al": 5, "N": 4, "O": 48, "Si": 15, "Y": 11}, "shows_crystalline_order": false, "formation_energy_ev_per_atom": -3.108, "r2scan_gap_ev": 4.309, "hse06_gap_ev": 5.338, "relaxation": {"converged": true, "steps": 6, "energy_change_ev": -0.101, "largest_force_left_ev_per_angstrom": 0.037}, "structure_from_the_learned_potential": {"cubic_cell_side_angstrom": 10.319, "positions_angstrom": {"Al": [[7.112, 0.267, 4.819], [0.663, 7.463, 5.743], [5.43, 1.262, 2.396], [9.115, 9.792, 6.641], [6.945, 9.786, 0.027]], "N": [[8.721, 0.14, 3.938], [6.831, 5.28, 0.963], [1.748, 7.044, 4.263], [0.908, 6.104, 1.466]], "O": [[5.653, 6.933, 6.55], [6.333, 0.221, 8.905], [6.578, 8.056, 0.108], [9.45, 4.246, 8.236], [4.429, 7.747, 4.137], [3.102, 8.951, 8.834], [9.497, 8.398, 5.607], [0.189, 7.948, 10.041], [4.281, 9.113, 6.344], [4.087, 6.471, 1.614], [7.773, 3.899, 6.144], [4.881, 5.257, 3.855], [4.409, 6.067, 8.932], [1.806, 8.265, 6.773], [1.593, 4.11, 6.707], [3.287, 0.943, 10.286], [1.337, 4.496, 3.628], [9.618, 6.152, 3.699], [1.267, 0.339, 3.972], [2.561, 8.888, 0.919], [8.632, 7.257, 1.434], [1.219, 5.53, 9.001], [10.132, 2.376, 4.053], [3.772, 0.726, 2.686], [0.93, 0.003, 9.595], [7.571, 4.019, 3.467], [5.848, 2.976, 1.776], [2.616, 0.574, 7.166], [6.632, 0.334, 1.519], [3.476, 3.032, 4.85], [8.545, 3.227, 1.136], [7.554, 2.474, 8.362], [0.188, 8.605, 2.371], [4.567, 4.649, 6.646], [2.908, 3.462, 1.082], [9.173, 9.171, 8.201], [4.193, 3.089, 9.183], [6.593, 8.873, 4.942], [6.097, 1.412, 4.046], [5.474, 1.939, 6.83], [8.778, 10.017, 0.235], [10.17, 0.768, 6.205], [1.623, 2.777, 9.172], [10.319, 5.987, 6.499], [7.526, 0.419, 6.565], [0.641, 2.053, 1.452], [6.449, 7.242, 2.662], [6.745, 5.069, 8.192]], "Si": [[2.456, 9.931, 10.012], [7.063, 6.914, 1.121], [6.63, 1.259, 7.729], [5.268, 8.15, 5.54], [2.899, 9.345, 7.2], [5.323, 5.712, 7.625], [7.257, 3.921, 1.872], [0.557, 4.961, 7.645], [9.917, 9.412, 9.556], [10.156, 0.84, 4.609], [4.943, 6.617, 2.994], [0.893, 6.028, 3.194], [2.929, 2.513, 10.054], [10.243, 7.46, 1.256], [7.875, 3.947, 7.762]], "Y": [[8.531, 8.155, 3.653], [2.942, 5.145, 5.097], [5.794, 3.419, 4.943], [0.348, 3.879, 0.304], [9.038, 1.203, 1.903], [9.402, 4.267, 4.744], [2.448, 9.089, 3.104], [2.166, 2.297, 3.093], [3.261, 2.565, 7.124], [4.829, 4.563, 0.372], [2.59, 6.925, 10.067]]}}, "structure_relaxed_by_dft": {"cubic_cell_side_angstrom": 10.319, "positions_angstrom": {"Al": [[7.123, 0.312, 4.821], [0.665, 7.471, 5.735], [5.432, 1.24, 2.39], [9.129, 9.804, 6.619], [6.919, 9.758, 0.021]], "N": [[8.739, 0.15, 3.955], [6.852, 5.247, 0.945], [1.739, 7.071, 4.244], [0.913, 6.142, 1.48]], "O": [[5.661, 6.95, 6.539], [6.328, 0.233, 8.906], [6.571, 8.022, 0.098], [9.445, 4.277, 8.247], [4.446, 7.756, 4.125], [3.101, 8.947, 8.849], [9.515, 8.414, 5.574], [0.172, 7.935, 10.03], [4.271, 9.118, 6.342], [4.102, 6.477, 1.609], [7.782, 3.881, 6.147], [4.859, 5.251, 3.84], [4.432, 6.075, 8.935], [1.811, 8.247, 6.788], [1.575, 4.078, 6.724], [3.25, 0.949, 10.301], [1.327, 4.512, 3.633], [9.615, 6.162, 3.695], [1.274, 0.33, 3.976], [2.532, 8.885, 0.922], [8.633, 7.249, 1.433], [1.26, 5.53, 8.989], [10.172, 2.374, 4.054], [3.768, 0.739, 2.694], [0.91, 10.307, 9.597], [7.537, 4.026, 3.48], [5.857, 2.951, 1.757], [2.598, 0.558, 7.185], [6.615, 0.277, 1.53], [3.477, 3.045, 4.857], [8.568, 3.188, 1.201], [7.547, 2.493, 8.382], [0.128, 8.665, 2.352], [4.569, 4.662, 6.666], [2.924, 3.46, 1.092], [9.2, 9.135, 8.157], [4.168, 3.068, 9.186], [6.59, 8.914, 4.942], [6.099, 1.44, 4.042], [5.477, 1.948, 6.829], [8.753, 9.983, 0.195], [10.205, 0.768, 6.218], [1.588, 2.779, 9.196], [0.028, 5.984, 6.488], [7.55, 0.452, 6.565], [0.655, 2.062, 1.447], [6.464, 7.214, 2.66], [6.751, 5.075, 8.193]], "Si": [[2.436, 9.934, 10.015], [7.075, 6.883, 1.108], [6.632, 1.274, 7.732], [5.272, 8.174, 5.531], [2.9, 9.338, 7.218], [5.338, 5.725, 7.623], [7.258, 3.894, 1.877], [0.566, 4.97, 7.646], [9.904, 9.39, 9.525], [10.176, 0.851, 4.625], [4.951, 6.613, 2.993], [0.888, 6.041, 3.198], [2.904, 2.519, 10.061], [10.236, 7.49, 1.251], [7.88, 3.952, 7.758]], "Y": [[8.52, 8.176, 3.647], [2.918, 5.153, 5.139], [5.773, 3.43, 4.951], [0.323, 3.872, 0.319], [9.091, 1.146, 1.876], [9.4, 4.256, 4.717], [2.433, 9.084, 3.113], [2.171, 2.307, 3.096], [3.255, 2.549, 7.129], [4.842, 4.538, 0.352], [2.599, 6.932, 10.078]]}}, "run_times": ["a learned potential's quench at 7 K/ps in LAMMPS, 4 melts to a run, 4 runs (396 to 401 atoms): 3,688 to 3,848 s each on 4 vCPUs (AMD EPYC).", "a learned potential's quench of 6 small cells in LAMMPS (78 atoms): 230 s on 4 vCPUs (AMD EPYC).", "r²SCAN relaxation, 6 runs (78 to 83 atoms): 21 to 79 s each on 16 vCPUs (AMD EPYC, Intel Xeon).", "r²SCAN single point, 6 runs (78 to 83 atoms): 7 to 13 s each on 16 vCPUs (AMD EPYC, Intel Xeon).", "HSE06 single point, 6 runs (78 to 83 atoms): 13 to 23 s each on 16 vCPUs (AMD EPYC, Intel Xeon)."]}